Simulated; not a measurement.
{"series": "Adsorption of H2S and the thiols, RSH, on Ru(0001), with a quarter layer of O in hcp hollows (2×2), beyond DFT", "what_changes": "the group R", "about": "These values are gathered from the members' own records, and the series may have further members that aren't given here. A pair of members is compared in the methods that have both. The methods disagree on it if two put it in opposite orders, each by more than any stated margin, and it's otherwise too close to tell if one is within that margin. Signs are counted likewise. A percentage is null where the mean size is within the margin. Agreement between methods doesn't show that they're right.", "quantities": [{"quantity": "adsorption energy, in eV", "methods_and_checks": ["Plane-wave PAW DFT, with one adsorbate in a periodic slab's cell. A learned potential proposed the poses, r²SCAN+rVV10 relaxed the best, and the other functionals took its lowest structure, which they relaxed again on metals and left as it was elsewhere, so another form may be lower in them. Each value is for the lowest structure found in which the adsorbate stays whole, counted from the clean slab and the free adsorbate, and is negative for binding. A member that reacted in every start, or in effect in its lowest structure, is missing. Reactions weren't searched for and no barrier was calculated, so a member with no remark on a lower product may be only metastable too. Members can also differ in their cell, as each one's coverage shows, and unlike surfaces in their slab's thickness and in how fully they're ended. The methods beyond DFT are single points on r²SCAN+rVV10's structures. The RPA takes the whole slab and PBEsol's orbitals, and rSE adds renormalised single excitations. A CCSD(T)-corrected value is RPA+rSE's on the slab, or failing that r²SCAN+rVV10's, plus CCSD(T)'s difference from it on a capped cluster."], "members": [{"member": "H2S", "note": "1.0 per nm²; S bonded to the surface's Ru at 2.39 Å; in r²SCAN+rVV10 its class is unchecked against measurements; in RPA its class is unchecked against measurements", "RPA": -1.16, "r²SCAN+rVV10": -1.41, "rev-vdW-DF2": -1.29, "vdW-DF2": -0.88, "RPBE": -0.63}, {"member": "EtSH", "note": "1.0 per nm²; S bonded to the surface's Ru at 2.39 Å, hydrogen-bonded; in r²SCAN+rVV10 its class is unchecked against measurements; in RPA its class is unchecked against measurements", "RPA": -1.41, "r²SCAN+rVV10": -1.71, "rev-vdW-DF2": -1.54, "vdW-DF2": -1.12}], "agreement": {"margin": 0.05, "all methods": {"on_each_member's_sign": {"agree": 2, "disagree": 0}, "on_each_pair's_order": {"agree": 1, "disagree": 0}}, "r²SCAN+rVV10 against RPA": {"on_each_member's_sign": {"agree": 2, "disagree": 0}, "on_each_pair's_order": {"agree": 1, "disagree": 0}, "mean_difference": -0.275, "mean_absolute_difference_as_percent_of_the_mean_size": 21.4, "mean_absolute_difference_in_changes_between_members_as_percent_of_their_mean_size": 20.0}, "rev-vdW-DF2 against RPA": {"on_each_member's_sign": {"agree": 2, "disagree": 0}, "on_each_pair's_order": {"agree": 1, "disagree": 0}, "mean_difference": -0.13, "mean_absolute_difference_as_percent_of_the_mean_size": 10.1, "mean_absolute_difference_in_changes_between_members_as_percent_of_their_mean_size": 0.0}, "vdW-DF2 against RPA": {"on_each_member's_sign": {"agree": 2, "disagree": 0}, "on_each_pair's_order": {"agree": 1, "disagree": 0}, "mean_difference": 0.285, "mean_absolute_difference_as_percent_of_the_mean_size": 22.2, "mean_absolute_difference_in_changes_between_members_as_percent_of_their_mean_size": 4.0}}}]}